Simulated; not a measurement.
{"material": "amorphous Ge₄₀Se₆₀", "family": "chalcogenide glasses", "design": {"Ge": 40, "As": 0, "Sb": 0, "Si": 0, "Ga": 0, "chalcogens": {"Se": 100}}, "nominal_atomic_percent": {"Ge": 40, "Se": 60.0}, "method": "One small cell of this glass, which a learned potential quenched from the melt. r²SCAN-D3 in the DFT code relaxed the atoms without spin, in a cell whose volume the potential had set, and HSE06 was run on the result. A gap lies between a cell's highest filled and lowest empty levels at Γ. The gap without tail states leaves about four orbitals per hundred atoms out of each band. The formation energy is from the elements' crystals, with no correction. The quench is many orders of magnitude faster than any real melt's, and the glass has no hydrogen or pores, so a deposited film may be denser or lighter. This composition may crystallise or unmix when it is really melted. In tests r²SCAN-D3 lowered the potential's resting cells by 20 to 75 meV/atom, so the potential's structures are approximate.", "check_against_measurements": "None of these values has been checked against measurements.", "atoms_in_the_cell": {"Ge": 32, "Se": 48}, "shows_crystalline_order": false, "formation_energy_ev_per_atom": -0.183, "r2scan_gap_ev": 0.97, "r2scan_gap_without_tail_states_ev": 1.505, "hse06_gap_ev": 1.394, "hse06_gap_without_tail_states_ev": 1.991, "relaxation": {"converged": true, "steps": 12, "energy_change_ev": -1.316, "largest_force_left_ev_per_angstrom": 0.054}, "structure_from_the_learned_potential": {"cubic_cell_side_angstrom": 13.238, "positions_angstrom": {"Ge": [[2.235, 5.946, 10.566], [5.743, 11.383, 11.58], [2.41, 12.525, 13.227], [2.498, 11.217, 7.337], [2.294, 12.862, 2.607], [1.223, 3.6, 7.929], [13.221, 1.069, 9.466], [5.758, 4.706, 2.232], [5.446, 1.445, 10.063], [8.951, 0.686, 0.248], [0.484, 9.796, 10.031], [4.988, 13.166, 5.093], [12.687, 4.585, 2.618], [6.146, 5.501, 4.841], [9.447, 2.497, 9.575], [11.493, 4.968, 9.769], [5.383, 7.56, 0.27], [7.515, 7.054, 9.821], [12.987, 8.842, 7.78], [1.998, 1.878, 5.313], [12.263, 7.175, 4.175], [7.714, 0.14, 7.332], [7.821, 10.752, 0.947], [10.613, 8.505, 10.622], [12.593, 1.137, 1.316], [8.091, 2.701, 4.393], [9.269, 12.351, 4.087], [2.671, 5.137, 0.855], [4.099, 9.127, 10.146], [5.429, 7.648, 7.087], [10.599, 10.295, 3.272], [0.843, 10.113, 4.449]], "Se": [[12.818, 2.069, 7.176], [3.247, 8.182, 7.907], [6.885, 8.996, 8.353], [8.273, 11.865, 12.097], [6.545, 1.96, 6.173], [2.01, 2.497, 9.837], [10.584, 8.699, 8.272], [4.761, 0.258, 12.391], [1.745, 4.063, 2.779], [12.864, 10.364, 2.442], [1.897, 11.722, 9.729], [3.292, 0.412, 6.922], [7.19, 6.349, 1.15], [9.618, 4.575, 8.37], [3.802, 1.418, 3.439], [7.58, 12.68, 2.345], [0.208, 5.739, 8.551], [3.353, 7.323, 1.49], [6.135, 12.561, 8.953], [11.912, 10.291, 11.497], [7.995, 11.474, 5.924], [11.986, 4.906, 4.877], [0.129, 0.436, 3.498], [5.174, 6.973, 11.127], [11.308, 3.156, 1.348], [5.849, 7.915, 4.771], [8.425, 8.601, 11.497], [0.968, 5.053, 12.458], [7.073, 2.661, 2.271], [9.456, 9.174, 1.461], [4.494, 3.797, 0.325], [5.795, 5.332, 7.294], [11.307, 6.452, 11.608], [5.541, 9.946, 0.769], [3.026, 10.962, 3.93], [9.827, 0.527, 8.305], [1.228, 1.42, 13.094], [8.518, 5.004, 4.757], [10.523, 8.575, 4.96], [12.329, 6.808, 1.825], [0.0, 11.181, 6.458], [7.6, 2.411, 11.061], [11.557, 2.763, 10.838], [10.086, 1.364, 4.466], [1.933, 8.408, 11.396], [1.198, 7.813, 4.965], [2.805, 4.004, 6.27], [11.096, 12.708, 0.584]]}}, "structure_relaxed_by_dft": {"cubic_cell_side_angstrom": 13.238, "positions_angstrom": {"Ge": [[2.16, 5.866, 10.54], [5.784, 11.455, 11.414], [2.405, 12.65, 13.042], [2.493, 11.279, 7.335], [2.382, 13.201, 2.433], [1.176, 3.496, 8.006], [0.125, 1.032, 9.871], [5.934, 4.605, 2.299], [5.37, 1.571, 10.153], [8.751, 0.932, 0.104], [0.487, 9.777, 9.909], [4.773, 12.986, 5.164], [12.679, 4.764, 2.63], [6.37, 5.471, 4.739], [9.509, 2.48, 9.598], [11.39, 4.973, 9.831], [5.449, 7.519, 0.317], [7.542, 6.834, 10.091], [13.05, 8.749, 7.658], [1.871, 1.771, 5.411], [12.292, 7.324, 4.126], [7.776, 0.002, 7.463], [7.79, 10.774, 0.921], [10.574, 8.572, 10.644], [12.592, 1.294, 1.08], [8.19, 2.536, 4.365], [9.103, 12.199, 4.159], [2.614, 5.199, 0.865], [4.145, 8.965, 9.965], [5.451, 7.37, 7.038], [10.52, 10.289, 3.294], [0.789, 10.32, 4.452]], "Se": [[12.847, 1.885, 7.434], [3.287, 7.803, 7.902], [6.97, 8.55, 8.358], [8.21, 11.985, 12.117], [6.685, 1.746, 6.177], [2.106, 2.579, 9.959], [10.672, 8.474, 8.301], [4.79, 0.348, 12.403], [1.737, 4.329, 2.874], [12.709, 10.545, 2.475], [1.878, 11.763, 9.73], [3.294, 0.432, 7.043], [7.27, 6.381, 1.305], [9.683, 4.447, 8.256], [3.871, 1.528, 3.615], [7.336, 12.43, 2.562], [0.179, 5.68, 8.75], [3.431, 7.346, 1.532], [6.013, 12.596, 8.943], [11.978, 10.277, 11.482], [8.22, 11.29, 6.187], [12.071, 5.104, 4.933], [0.191, 0.726, 3.225], [5.174, 6.868, 11.269], [11.332, 3.296, 1.388], [5.921, 7.789, 4.718], [8.325, 8.839, 11.363], [0.882, 5.186, 12.557], [7.131, 2.528, 2.254], [9.534, 9.291, 1.37], [4.484, 3.794, 0.543], [5.86, 5.023, 7.024], [10.946, 6.388, 11.628], [5.549, 9.907, 0.742], [2.912, 11.194, 3.839], [9.861, 0.431, 8.446], [1.224, 1.58, 12.867], [8.717, 4.835, 4.63], [10.497, 8.632, 4.994], [12.247, 6.95, 1.797], [13.208, 11.244, 6.503], [7.715, 2.408, 11.119], [11.468, 2.854, 10.959], [10.112, 1.125, 4.37], [1.979, 8.375, 11.226], [1.26, 8.019, 4.682], [2.562, 4.042, 6.26], [10.999, 13.12, 0.026]]}}, "run_times": ["a learned potential's quench at 0.5 K/ps in LAMMPS, 4 melts to a run, 4 runs (400 atoms): 4,548 to 4,678 s each on 4 vCPUs (Intel Xeon).", "a learned potential's quench of 6 small cells in LAMMPS (80 atoms): 173 s on 4 vCPUs (Intel Xeon).", "r²SCAN-D3 relaxation, 6 runs (80 atoms): 152 to 451 s each on 16 vCPUs (AMD EPYC, Intel Xeon).", "r²SCAN-D3 single point, 6 runs (80 atoms): 10 to 45 s each on 16 vCPUs (AMD EPYC, Intel Xeon).", "HSE06 single point, 6 runs (80 atoms): 27 to 48 s each on 16 vCPUs (AMD EPYC, Intel Xeon)."]}